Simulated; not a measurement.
{"series": "Adsorption of SiH(NMe2)3 on monoclinic ZrO₂(-111)", "what_changes": "how the surface is ended", "about": "These values are gathered from the members' own records, and the series may have further members that aren't given here. A pair of members is compared in the methods that have both. The methods disagree on it if two put it in opposite orders, each by more than any stated margin, and it's otherwise too close to tell if one is within that margin. Signs are counted likewise. A percentage is null where the mean size is within the margin. Agreement between methods doesn't show that they're right.", "quantities": [{"quantity": "adsorption energy, in eV", "methods_and_checks": ["Plane-wave PAW DFT, with one adsorbate in a periodic slab's cell. A learned potential proposed the poses, r²SCAN+rVV10 relaxed the best, and the other functionals took its lowest structure, which they relaxed again on metals and left as it was elsewhere, so another form may be lower in them. Each value is for the lowest structure found in which the adsorbate stays whole, counted from the clean slab and the free adsorbate, and is negative for binding. A member that reacted in every start, or in effect in its lowest structure, is missing. Reactions weren't searched for and no barrier was calculated, so a member with no remark on a lower product may be only metastable too. Members can also differ in their cell, as each one's coverage shows, and unlike surfaces in their slab's thickness and in how fully they're ended."], "members": [{"member": "bare monoclinic ZrO₂(-111)", "note": "0.8 per nm²; N bonded to the surface's Zr at 2.27 Å; its class is unchecked against measurements", "r²SCAN+rVV10": -1.88, "rev-vdW-DF2": -1.47, "RPBE-D3": -1.41, "HSE06-D3": -2.12, "ωB97M-V": -2.07}, {"member": "fluorinated monoclinic ZrO₂(-111), with 18.0 F per nm²", "note": "0.8 per nm²; N bonded to the surface's Zr at 2.37 Å, with 2 Zr–O and 4 Zr–F bonds of the slab opened; counted from a metastable form of the clean slab; its class is unchecked against measurements", "r²SCAN+rVV10": -1.47, "rev-vdW-DF2": -1.54, "RPBE-D3": -1.91, "HSE06-D3": -1.72, "ωB97M-V": -1.55}, {"member": "hydroxylated monoclinic ZrO₂(-111), with 4.5 bridging OH per nm²", "note": "0.8 per nm²; N bonded to the surface's Zr at 2.60 Å, with 1 Zr–O bond of the slab opened; its class is unchecked against measurements", "r²SCAN+rVV10": -1.33, "rev-vdW-DF2": -1.06, "RPBE-D3": -1.26, "HSE06-D3": -1.55, "ωB97M-V": -1.49}], "agreement": {"margin": 0.05, "all methods": {"on_each_member's_sign": {"agree": 3, "disagree": 0}, "on_each_pair's_order": {"agree": 2, "disagree": 1}}, "rev-vdW-DF2 against r²SCAN+rVV10": {"on_each_member's_sign": {"agree": 3, "disagree": 0}, "on_each_pair's_order": {"agree": 2, "disagree": 1}, "mean_difference": 0.203, "mean_absolute_difference_as_percent_of_the_mean_size": 16.0, "mean_absolute_difference_in_changes_between_members_as_percent_of_their_mean_size": 87.3}, "RPBE-D3 against r²SCAN+rVV10": {"on_each_member's_sign": {"agree": 3, "disagree": 0}, "on_each_pair's_order": {"agree": 2, "disagree": 1}, "mean_difference": 0.0333, "mean_absolute_difference_as_percent_of_the_mean_size": 20.9, "mean_absolute_difference_in_changes_between_members_as_percent_of_their_mean_size": 165.5}, "HSE06-D3 against r²SCAN+rVV10": {"on_each_member's_sign": {"agree": 3, "disagree": 0}, "on_each_pair's_order": {"agree": 3, "disagree": 0}, "mean_difference": -0.237, "mean_absolute_difference_as_percent_of_the_mean_size": 15.2, "mean_absolute_difference_in_changes_between_members_as_percent_of_their_mean_size": 5.5}, "ωB97M-V against r²SCAN+rVV10": {"on_each_member's_sign": {"agree": 3, "disagree": 0}, "on_each_pair's_order": {"agree": 3, "disagree": 0}, "mean_difference": -0.143, "mean_absolute_difference_as_percent_of_the_mean_size": 9.2, "mean_absolute_difference_in_changes_between_members_as_percent_of_their_mean_size": 20.0}}}]}